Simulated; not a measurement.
{"formula": "RbAtF", "space_group": "I4/mmm", "property": "Bader charges", "method": {"name": "r²SCAN+rVV10, with Bader's analysis of the density", "program": "our DFT code", "known_error": "In our tests on over 100 crystals, our DFT code's and VASP's mean charges of an element differed by 0.01 e in the median, and by about 0.3 e at most, in perchlorates, where our DFT code's match a calculation with all the electrons."}, "notes": ["A Bader charge is not an oxidation state: in a salt it's usually smaller, and in an alloy it also counts how the atoms share the space.", "Our own script averages the atoms' charges, and gives any maximum of the density on a bond between two like atoms of a non-metal or metalloid to those atoms.", "The values leave out spin–orbit coupling.", "The remaining notes are on the crystal's structure and ground state.", "Nearly all the compounds of At from which the hull is built are copies of like elements' compounds, so a missing competing phase is likelier than usual.", "Spin–orbit coupling, left out unless a result names it, is strong in At. In our r²SCAN tests it raised four astatides' formation energies by 0.2 eV per At atom, lowered KAtF₄'s by as much, and narrowed the astatides' gaps by up to 0.9 eV.", "The ground state's two gaps alone don't show whether spin–orbit coupling has inverted the bands.", "With spin–orbit coupling a gap in r²SCAN+rVV10 is usually too narrow, unless the bands are inverted, so it needn't be nearer the real one than the gap without."], "caution": "The crystal's structure or ground state is in some doubt; see the notes after the results.", "values": {"mean_charges_e": {"Rb": 0.87, "At": -0.02, "F": -0.84}, "mean_basin_volumes_Å3": {"Rb": 27.1, "At": 47.0, "F": 18.1}}, "structure": {"cell": {"a": 4.174, "c": 21.387}, "sites": [["Rb", "4e", 0, 0, 0.1814], ["At", "4e", 0, 0, 0.4318], ["F", "4e", 0, 0, 0.3078]], "relaxed_in": "r²SCAN+rVV10", "starting_structure": "a guess, made by putting other elements into another crystal's structure, with its cell estimated from like compounds, by learned potentials and a fit to DFT's volumes"}, "ground_state": {"method": "r²SCAN+rVV10", "program": "our DFT code", "energy_above_hull_meV_per_atom": 52, "magnetic_order": "none"}, "notes_on_the_results": {"notes": ["The remaining notes are on the crystal's structure and ground state.", "At its size, the gap in r²SCAN+rVV10 is typically 20 to 40% too narrow, by our tests, and can be under half the real one."]}, "run_times": {"this_property": ["Our DFT code, r²SCAN+rVV10 single point with Bader charges (6 atoms, 243 k-points): 26 s on 4 vCPUs (Intel Xeon)."]}}